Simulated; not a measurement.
{"formula": "La2NiCu3Si4", "space_group": "P-4m2", "property": "plasma frequency and Fermi velocity", "method": {"name": "r²SCAN", "program": "The DFT code and BoltzTraP2 26.3.1", "known_error": "In our tests on 28 metals, its plasma frequencies missed the measured ones by 13% in the median and were mostly too high, most of all in the magnets Fe and FeSn, at 1.7 and 2.6 times the measured."}, "notes": ["BoltzTraP2 interpolated the bands from 312 irreducible k-points. The sums over the Fermi surface are at 300 K, without spin–orbit coupling. The plasma frequency is Drude's, unscreened. All electrons are taken to have one mean free path λ, which isn't calculated. Correlations that make electrons heavier are left out."], "structure": {"cell": {"a": 4.146, "c": 9.783}, "sites": [["La", "2g", 0, 0.5, 0.2484], ["Ni", "1a", 0, 0, 0], ["Cu", "1b", 0.5, 0.5, 0], ["Cu", "1c", 0.5, 0.5, 0.5], ["Cu", "1d", 0, 0, 0.5], ["Si", "2g", 0, 0.5, 0.6282], ["Si", "2g", 0, 0.5, 0.8809]], "relaxed_in": "r²SCAN", "starting_structure": "a guess, made by putting other elements into another crystal's structure, and relaxing or resizing it with learned potentials"}, "values": {"plasma_frequency_eV": 4.82, "rms_fermi_velocity_1e5_m_per_s": 6.42, "resistivity_times_mean_free_path_1e-16_ohm_m2": 13.8, "lowest_plasma_frequency_eV": 4.76, "highest_plasma_frequency_eV": 4.95, "resistivity_times_mean_free_path_along_best_axis_1e-16_ohm_m2": 13.5, "resistivity_times_mean_free_path_along_worst_axis_1e-16_ohm_m2": 13.9}, "ground_state": {"method": "r²SCAN", "program": "dft", "energy_above_hull_meV_per_atom": 6, "magnetic_order": "none"}, "notes_on_the_results": {"notes": ["The plasma frequency is 4.76 eV in the ab plane and 4.95 along c, with a root mean square of 4.82. On their own k-mesh, these sums have 0.36 states per eV and atom at the Fermi level.", "The resistivity times λ is 13.9 × 10⁻¹⁶ Ω m² in the ab plane and 13.5 along c, with a harmonic mean of 13.8."]}, "run_times": {"this_property": ["r²SCAN single point with band energies (10 atoms, 256 k-points, bands at 56 k-points): 27 s on 4 vCPUs (AMD EPYC).", "r²SCAN single point with band energies, 4 runs (10 atoms, 256 k-points): from 14 s (bands at 126 k-points) to 23 s (bands at 320 k-points) on 16 vCPUs (AMD EPYC), summing to 79 s.", "BoltzTraP2, band interpolation and Boltzmann transport, 3 runs (10 atoms, 4 bands): from 7 s (56 irreducible k-points) to 9 s (312 irreducible k-points) on 4 vCPUs (AMD EPYC), summing to 23 s.", "Together these used 24 vCPU-minutes."]}}